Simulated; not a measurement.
{"material": "Fm-3m KH(110) on Imma Ca₃GeO(121)", "family": "junctions of semiconductors and insulators", "design": {"substrate": "Ca3GeO", "film": "KH", "fit": 1}, "method": "One abrupt interface between two stoichiometric slabs in vacuum, at 0 K, with the film strained to the substrate. Indices are on the axes of each space group's standard setting. Each crystal was relaxed beforehand in r²SCAN+rVV10 in VASP. The learned potential PET-MAD ranked its faces and endings, and with D3 chose the arrangement, and but for magnetic metals and some other magnets set the film's thinning and inner displacements and each slab's far face, which DFT holds as they are. r²SCAN+rVV10 in our DFT code (PAW, 480 eV, dipole correction) relaxed up to 6 Å on each side of the interface, and the same atoms of each slab alone, for up to three pairs of endings. The values are those of the pair with the highest work of separation less the cost of its two cuts, which is the potential's less what the bare slabs gain in DFT. Band edges are those of the unstrained bulk crystals in HSE06, plus any spin–orbit shift from r²SCAN in VASP, lined up by the atoms' potentials in each slab's middle, and followed to the interface along any field there.", "check_against_measurements": {"summary": "The valence offsets were compared with published measurements on 103 pairs, whatever face was measured, and the conduction offsets on 40, many of them derived from measured gaps. They were 0.91 and 0.93 eV off (root mean square). Half of the valence offsets were within 0.38 eV, but 19 missed by over 1 eV, and the worst by 3.9 eV. Sorted afterwards, those with a face that is said to be made neutral by a partly filled plane, or with a warning of a field, did no better than predicting no change, and those with a gap of over 6 eV were about 1.2 eV off. The work and the dipole are unchecked. About a fifth of the library was added after this comparison: most of its magnets, ordered alloys and semimetals, every crystal of over 24 atoms, and those with Pr, Nd or a noble gas.", "properties": {"valence offset": {"bar": "missed, with a mean error in a change of 0.92 eV, against a bar of 0.35 and 1.76 for predicting no change", "least_change_taken_as_resolved": "0.95 eV"}, "conduction offset": {"bar": "missed, with a mean error in a change of 0.70 eV, against a bar of 0.35 and 1.42 for predicting no change", "least_change_taken_as_resolved": "0.95 eV"}}}, "known_limit": "Our DFT code often warns that a k-mesh, which is shifted off Γ, lacks the crystal's symmetry. For 107 bulk crystals with that warning, the HSE06 gaps were within 0.1 eV of VASP's. Its effect on the slabs is untested.", "warnings": ["Nothing tests how far the two crystals would react in time, or whether this interface could be grown. Other faces, endings or oxygen contents can give very different values."], "caution": "Some of these results are doubtful; see the notes after them.", "substrate": {"formula": "Ca3GeO", "space_group": "Imma", "lattice_lengths_A": [6.639, 9.387, 6.67], "face": "(121)", "cells_in_the_ending": 1, "outer_planes_before_relaxing": "Ca₂, Ca₂Ge₂O₂ at 1.5 Å (the cut goes through a plane of Ca₄, and leaves it partly filled, with Ca₂)", "on_the_relaxed_bare_face": "each element's outermost atom lies at a depth of 0.0 Å for Ca, 1.2 Å for O and 1.4 Å for Ge", "hse06_gap_eV": 0.61, "r2scan_rvv10_gap_without_spin_orbit_coupling_eV": 0.4, "spin_orbit_coupling_included": true, "bare_ionisation_energy_eV": 1.88, "bare_electron_affinity_eV": 1.27}, "film": {"formula": "KH", "space_group": "Fm-3m", "lattice_lengths_A": [5.623, 5.623, 5.623], "face": "(110)", "cells_in_the_ending": 1, "outer_planes_before_relaxing": "KH, KH at 2.0 Å", "on_the_relaxed_bare_face": "each element's outermost atom lies at a depth of 0.0 Å for K and 0.1 Å for H", "note": "The lattice lengths are the unstrained crystal's, and the bare levels the strained film's.", "hse06_gap_eV": 4.51, "r2scan_rvv10_gap_without_spin_orbit_coupling_eV": 3.82, "spin_orbit_coupling_included": false, "bare_ionisation_energy_eV": 4.22, "bare_electron_affinity_eV": -0.28}, "fit": "3 cells of KH(110) on 1 of Ca₃GeO(121), with [1-1-2] along [1-11], in 62.5 Å² and 130 atoms; the film is strained by −3.3% and −3.6% in the plane and +2.3% along its normal", "values": {"valence_offset_eV": -3.72, "conduction_offset_eV": 0.17, "work_of_separation_J_per_m2": 0.74, "shortest_distance_across_A": 2.24, "interface_dipole_eV": -1.38, "alignment": "straddling (type I), with the lower conduction edge in Ca₃GeO and the higher valence edge in Ca₃GeO"}, "standard_errors": {}, "definitions": {"valence_offset_eV": "The film's valence edge less the substrate's.", "conduction_offset_eV": "The film's conduction edge less the substrate's.", "work_of_separation_J_per_m2": "The energy to part the interface into two relaxed slabs, with the film still strained.", "shortest_distance_across_A": "The shortest distance between an atom of the substrate and one of the film.", "interface_dipole_eV": "How far joining raises the film's levels against the substrate's, from where a common vacuum level puts them."}, "search": ["the learned potential PET-MAD, with D3's dispersion, relaxed 32 placings of 2 pairs of endings, and has a work of separation of 0.84 J/m² for this one", "Ca₃GeO ends, before relaxing and in one cell of its face, in Ca₂, Ca₂Ge₂O₂ at 1.5 Å (the cut goes through a plane of Ca₄, and leaves it partly filled, with Ca₂)", "KH ends, before relaxing and in one cell of its face, in KH, KH at 2.0 Å"], "other_endings": ["in the same DFT with Ca₃GeO ending in Ca₂, Ca₂Ge₂O₂ at 1.8 Å (the cut goes through a plane of Ca₄, and leaves it partly filled, with Ca₂), which ranks 0.07 J/m² behind: valence offset −3.74 eV, conduction offset +0.16 eV, dipole −1.41 eV and work of separation 0.75 J/m², with a bare ionisation energy of 1.89 eV for Ca₃GeO and H–Ca nearest across (its joined cell's furthest atom, of Ca, moved 0.87 Å)"], "bonding": "shortest distance across 2.24 Å (H–Ca, the film's atom first); contacts within 1.17 times their covalent radii and 0.7 Å of both atoms' shortest: H–Ca 3.2 per nm² at 2.24–2.28 Å, K–O 1.6 per nm² at 3.10 Å, K–Ge 1.6 per nm² at 3.46 Å, K–Ca 1.6 per nm² at 3.60 Å", "structure": {"cell_A": [[6.646, 0.0, 0.0], [-0.031, 9.411, 0.0], [0.0, 0.0, 56.0]], "symbols": "Ca Ca Ca Ge O O Ge Ca Ca Ca Ca Ca Ca Ge O O Ge Ca Ca Ca Ca Ca Ca Ge O O Ge Ca Ca Ca Ca Ca Ca Ge O O Ge Ca Ca Ca Ca Ca Ca Ge O O Ge Ca Ca Ca Ca Ca Ca Ge O O Ge Ca Ca Ca Ca Ca Ca Ge O O Ge Ca Ca Ca K H K H K H K H K H K H K H K H K H K H K H K H K H K H K H K H K H K H K H K H K H K H K H K H K H K H K H K H K H K H", "substrate_atoms": 70, "positions_from_the_learned_potential_A": [[4.38, 9.37, 6.78], [2.3, 4.64, 6.78], [6.58, 6.98, 7.92], [3.36, 6.98, 8.15], [0.32, 4.64, 7.97], [6.35, 9.33, 7.96], [3.34, 2.27, 8.13], [0.11, 2.27, 8.0], [4.92, 4.6, 9.4], [1.77, 9.24, 9.4], [1.56, 4.78, 9.89], [5.13, 9.37, 9.89], [3.22, 2.29, 11.21], [0.04, 2.29, 11.31], [3.3, 9.36, 11.33], [3.38, 4.64, 11.33], [0.02, 7.01, 11.31], [3.47, 7.0, 11.4], [1.52, 9.36, 12.82], [5.15, 4.45, 12.82], [4.88, 0.15, 13.1], [1.83, 4.66, 13.11], [6.51, 7.01, 14.48], [3.34, 7.01, 14.62], [0.02, 4.66, 14.62], [0.0, 9.37, 14.62], [3.35, 2.32, 14.63], [0.17, 2.31, 14.77], [4.85, 4.67, 16.14], [1.8, 9.17, 16.14], [1.53, 4.87, 16.43], [5.13, 9.37, 16.43], [3.2, 2.32, 17.8], [0.02, 2.31, 17.94], [3.32, 9.38, 17.95], [3.33, 4.67, 17.95], [-0.0, 7.03, 17.95], [3.47, 7.03, 18.09], [1.51, 9.38, 19.46], [5.13, 4.48, 19.46], [4.86, 0.17, 19.75], [1.81, 4.68, 19.75], [6.5, 7.04, 21.12], [3.32, 7.03, 21.26], [0.0, 4.68, 21.27], [-0.01, 9.39, 21.27], [3.33, 2.34, 21.27], [0.15, 2.33, 21.41], [4.84, 4.69, 22.78], [1.79, 9.19, 22.79], [1.52, 4.89, 23.07], [5.11, 9.4, 23.08], [3.21, 2.35, 24.58], [0.0, 2.34, 24.53], [3.31, 9.37, 24.57], [3.31, 4.73, 24.56], [6.62, 7.05, 24.53], [3.47, 7.05, 24.64], [1.46, 9.24, 25.99], [5.14, 4.68, 26.03], [4.83, 0.03, 26.56], [1.81, 4.85, 26.52], [6.54, 7.07, 28.19], [3.29, 7.08, 27.88], [6.5, 4.68, 27.87], [0.19, 0.03, 27.89], [3.35, 2.41, 27.75], [0.12, 2.38, 27.59], [4.63, 4.65, 29.21], [2.13, 0.13, 29.09], [2.67, 1.59, 49.22], [0.46, 3.17, 49.09], [6.01, 1.6, 47.2], [1.57, 0.01, 47.29], [2.66, 1.59, 45.19], [0.45, 3.16, 45.15], [1.56, 4.73, 43.16], [1.57, 0.02, 43.16], [2.68, 1.59, 41.12], [0.46, 3.16, 41.12], [6.0, 1.59, 39.09], [3.78, 3.16, 39.09], [2.68, 1.59, 37.06], [0.46, 3.16, 37.06], [6.0, 1.57, 35.06], [1.58, 0.04, 34.97], [2.65, 1.69, 33.05], [0.4, 3.1, 32.81], [5.67, 1.47, 30.97], [1.6, 0.02, 31.22], [4.88, 4.72, 49.22], [2.67, 6.31, 49.09], [1.57, 4.73, 47.2], [3.77, 3.15, 47.29], [4.87, 4.72, 45.19], [2.65, 6.3, 45.15], [3.76, 7.86, 43.16], [3.78, 3.16, 43.16], [4.88, 4.73, 41.12], [2.66, 6.29, 41.12], [1.56, 4.73, 39.09], [5.98, 6.29, 39.09], [4.88, 4.73, 37.06], [2.66, 6.29, 37.06], [1.56, 4.71, 35.08], [3.78, 3.14, 35.04], [4.95, 4.73, 33.24], [2.59, 6.18, 33.06], [1.52, 4.58, 30.64], [4.05, 3.67, 31.17], [0.44, 7.86, 49.22], [4.9, 0.03, 49.09], [3.77, 7.87, 47.2], [5.98, 6.29, 47.29], [0.43, 7.86, 45.19], [4.89, 0.02, 45.15], [6.0, 1.59, 43.16], [5.98, 6.29, 43.16], [0.44, 7.86, 41.12], [4.9, 0.02, 41.12], [3.76, 7.86, 39.09], [1.57, 0.02, 39.09], [0.44, 7.86, 37.06], [4.9, 0.02, 37.06], [3.74, 7.88, 35.13], [6.01, 6.36, 35.02], [0.49, 7.86, 33.05], [4.83, 9.38, 32.98], [3.83, 7.58, 31.3], [6.01, 6.24, 30.49]], "relaxed_positions_A": [[4.38, 9.37, 6.78], [2.3, 4.64, 6.78], [6.58, 6.98, 7.92], [3.36, 6.98, 8.15], [0.32, 4.64, 7.97], [6.35, 9.33, 7.96], [3.34, 2.27, 8.13], [0.11, 2.27, 8.0], [4.92, 4.6, 9.4], [1.77, 9.24, 9.4], [1.56, 4.78, 9.89], [5.13, 9.37, 9.89], [3.22, 2.29, 11.21], [0.04, 2.29, 11.31], [3.3, 9.36, 11.33], [3.38, 4.64, 11.33], [0.02, 7.01, 11.31], [3.47, 7.0, 11.4], [1.52, 9.36, 12.82], [5.15, 4.45, 12.82], [4.88, 0.15, 13.1], [1.83, 4.66, 13.11], [6.51, 7.01, 14.48], [3.34, 7.01, 14.62], [0.02, 4.66, 14.62], [0.0, 9.37, 14.62], [3.35, 2.32, 14.63], [0.17, 2.31, 14.77], [4.85, 4.67, 16.14], [1.8, 9.17, 16.14], [1.53, 4.87, 16.43], [5.13, 9.37, 16.43], [3.2, 2.32, 17.8], [0.02, 2.31, 17.94], [3.32, 9.38, 17.95], [3.33, 4.67, 17.95], [-0.0, 7.03, 17.95], [3.47, 7.03, 18.09], [1.51, 9.38, 19.46], [5.13, 4.48, 19.46], [4.86, 0.17, 19.75], [1.81, 4.68, 19.75], [6.5, 7.04, 21.12], [3.32, 7.03, 21.26], [0.0, 4.68, 21.27], [-0.01, 9.39, 21.27], [3.33, 2.34, 21.27], [0.15, 2.33, 21.41], [4.84, 4.69, 22.78], [1.79, 9.19, 22.79], [1.52, 4.89, 23.07], [5.11, 9.4, 23.08], [3.22, 2.34, 24.55], [-0.0, 2.35, 24.56], [3.31, 9.37, 24.58], [3.3, 4.73, 24.58], [6.61, 7.04, 24.57], [3.44, 7.05, 24.64], [1.44, 9.26, 25.98], [5.13, 4.69, 26.04], [4.83, 0.01, 26.56], [1.8, 4.82, 26.51], [6.55, 7.06, 28.15], [3.29, 7.06, 27.89], [6.5, 4.67, 27.9], [0.19, 0.02, 27.89], [3.33, 2.4, 27.75], [0.09, 2.36, 27.59], [4.61, 4.64, 29.21], [2.13, 0.1, 29.07], [2.69, 1.6, 49.27], [0.48, 3.19, 49.14], [6.03, 1.61, 47.25], [1.59, 0.03, 47.33], [2.68, 1.6, 45.24], [0.47, 3.18, 45.19], [1.58, 4.74, 43.2], [1.59, 0.04, 43.2], [2.69, 1.6, 41.17], [0.47, 3.17, 41.17], [6.02, 1.6, 39.13], [3.8, 3.17, 39.13], [2.69, 1.6, 37.1], [0.47, 3.17, 37.1], [6.02, 1.56, 35.02], [1.6, 0.06, 35.03], [2.7, 1.75, 32.95], [0.41, 3.12, 32.89], [5.7, 1.41, 30.9], [1.63, 0.02, 31.25], [4.9, 4.74, 49.27], [2.68, 6.32, 49.14], [1.59, 4.75, 47.25], [3.79, 3.17, 47.33], [4.89, 4.74, 45.24], [2.67, 6.31, 45.19], [3.78, 7.88, 43.2], [3.8, 3.17, 43.2], [4.9, 4.74, 41.17], [2.68, 6.31, 41.17], [1.58, 4.74, 39.13], [6.0, 6.31, 39.13], [4.9, 4.74, 37.1], [2.68, 6.31, 37.1], [1.58, 4.7, 35.05], [3.82, 3.16, 35.09], [4.99, 4.78, 33.23], [2.65, 6.24, 33.16], [1.48, 4.56, 30.54], [4.06, 3.69, 31.21], [0.46, 7.88, 49.27], [4.92, 0.05, 49.14], [3.79, 7.89, 47.25], [6.0, 6.3, 47.33], [0.44, 7.88, 45.24], [4.91, 0.04, 45.19], [6.02, 1.6, 43.2], [6.0, 6.31, 43.2], [0.46, 7.88, 41.17], [4.91, 0.04, 41.17], [3.78, 7.88, 39.13], [1.59, 0.04, 39.13], [0.46, 7.88, 37.1], [4.91, 0.04, 37.1], [3.75, 7.91, 35.11], [6.03, 6.36, 35.09], [0.5, 7.83, 32.99], [4.85, 9.38, 32.99], [3.81, 7.58, 31.27], [6.02, 6.25, 30.57]], "largest_force_eV_per_A": 0.036}, "notes_on_the_results": {"warnings": ["Ca₃GeO's bare levels, and so the dipole, are those of its partly filled plane, and may be far from a real surface's. So may the line-up, where the crystals hardly bond."]}, "run_times": ["structure search with the learned potential PET-MAD and D3 (130 atoms): 208 s on 16 vCPUs (AMD EPYC).", "r²SCAN+rVV10 potentials and edges of a bulk crystal in our DFT code, 2 runs (2 to 10 atoms): 6 to 11 s each on 16 vCPUs (AMD EPYC, Intel Xeon).", "HSE06 band edges of a bulk crystal in our DFT code, 2 runs (2 to 10 atoms): 4 to 8 s each on 16 vCPUs (AMD EPYC).", "r²SCAN+rVV10 relaxation of a slab in our DFT code, 2 runs (130 atoms): 664 to 1,970 s each on 16 vCPUs (AMD EPYC, Intel Xeon).", "r²SCAN+rVV10 single point of a slab in our DFT code, 2 runs (60 to 130 atoms): 20 to 132 s each on 16 vCPUs (AMD EPYC).", "r²SCAN+rVV10 relaxation of a slab in our DFT code, 2 runs (70 atoms): 227 to 286 s each on 16 vCPUs (AMD EPYC).", "r²SCAN+rVV10 single point of a slab in our DFT code, 3 runs (70 to 130 atoms): 108 to 676 s each on 16 vCPUs (AMD EPYC, Intel Xeon).", "r²SCAN+rVV10 relaxation of a slab in our DFT code (60 atoms): 33 s on 16 vCPUs (AMD EPYC)."]}